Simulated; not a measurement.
{"material": "P4₂/mnm MnF₂(101) on P-3m1 Ba₅Ta₄O₁₅(0001)", "family": "junctions of semiconductors and insulators", "design": {"substrate": "Ba5Ta4O15", "film": "MnF2", "fit": 1}, "method": "One abrupt interface between two stoichiometric slabs in vacuum, at 0 K, with the film strained to the substrate. Indices are on the axes of each space group's standard setting. Each crystal was relaxed beforehand in r²SCAN+rVV10 in VASP. The learned potential PET-MAD ranked its faces and endings, and with D3 chose the arrangement, and but for magnetic metals and some other magnets set the film's thinning and inner displacements and each slab's far face, which DFT holds as they are. r²SCAN+rVV10 in our DFT code (PAW, 480 eV, dipole correction) relaxed up to 6 Å on each side of the interface, and the same atoms of each slab alone, for up to three pairs of endings. The values are those of the pair with the highest work of separation less the cost of its two cuts, which is the potential's less what the bare slabs gain in DFT. Band edges are those of the unstrained bulk crystals in HSE06, plus any spin–orbit shift from r²SCAN in VASP, lined up by the atoms' potentials in each slab's middle, and followed to the interface along any field there.", "check_against_measurements": {"summary": "The valence offsets were compared with published measurements on 103 pairs, whatever face was measured, and the conduction offsets on 40, many of them derived from measured gaps. They were 0.91 and 0.93 eV off (root mean square). Half of the valence offsets were within 0.38 eV, but 19 missed by over 1 eV, and the worst by 3.9 eV. Sorted afterwards, those with a face that is said to be made neutral by a partly filled plane, or with a warning of a field, did no better than predicting no change, and those with a gap of over 6 eV were about 1.2 eV off. The work and the dipole are unchecked. About a fifth of the library was added after this comparison: most of its magnets, ordered alloys and semimetals, every crystal of over 24 atoms, and those with Pr, Nd or a noble gas.", "properties": {"valence offset": {"bar": "missed, with a mean error in a change of 0.92 eV, against a bar of 0.35 and 1.76 for predicting no change", "least_change_taken_as_resolved": "0.95 eV"}, "conduction offset": {"bar": "missed, with a mean error in a change of 0.70 eV, against a bar of 0.35 and 1.42 for predicting no change", "least_change_taken_as_resolved": "0.95 eV"}}}, "warnings": ["HSE06 can miss a magnet's gap by over 1 eV. It makes those of iron(III)'s and chromium(III)'s oxides too wide, and those of manganese(II)'s compounds too narrow.", "Nothing tests how far the two crystals would react in time, or whether this interface could be grown. Other faces, endings or oxygen contents can give very different values."], "substrate": {"formula": "Ba5Ta4O15", "space_group": "P-3m1", "lattice_lengths_A": [5.779, 5.779, 11.782], "face": "(0001)", "cells_in_the_ending": 1, "outer_planes_before_relaxing": "Ba, O₃ at 0.5 Å, Ta at 1.4 Å, BaO₃ at 2.8 Å", "on_the_relaxed_bare_face": "each element's outermost atom lies at a depth of 0.0 Å for Ba, 0.3 Å for O and 1.2 Å for Ta", "hse06_gap_eV": 4.35, "r2scan_rvv10_gap_without_spin_orbit_coupling_eV": 3.53, "spin_orbit_coupling_included": true, "bare_ionisation_energy_eV": 5.79, "bare_electron_affinity_eV": 1.44}, "film": {"formula": "MnF2", "space_group": "P4_2/mnm", "lattice_lengths_A": [4.835, 4.835, 3.29], "face": "(101)", "cells_in_the_ending": 1, "outer_planes_before_relaxing": "F₂, Mn₂ at 0.8 Å, F₂ at 1.7 Å, F₂ at 2.7 Å", "on_the_relaxed_bare_face": "each element's outermost atom lies at a depth of 0.0 Å for F and 0.7 Å for Mn", "space_group_note": "The group is that without the spins. The cell was relaxed in a magnetic order of lower symmetry.", "note": "The lattice lengths are the unstrained crystal's, and the bare levels the strained film's.", "hse06_gap_eV": 4.82, "r2scan_rvv10_gap_without_spin_orbit_coupling_eV": 2.88, "spin_orbit_coupling_included": false, "bare_ionisation_energy_eV": 6.98, "bare_electron_affinity_eV": 2.16}, "fit": "2 cells of MnF₂(101) on 2 of Ba₅Ta₄O₁₅(0001), with [10-1] along [11-20], in 57.8 Å² and 180 atoms; the film is strained by +3.5% and −1.2% in the plane and −1.3% along its normal", "values": {"valence_offset_eV": 0.11, "conduction_offset_eV": 0.58, "work_of_separation_J_per_m2": 0.56, "shortest_distance_across_A": 2.64, "interface_dipole_eV": 1.29, "alignment": "between types I and II, as the two valence edges are nearly level"}, "standard_errors": {}, "definitions": {"valence_offset_eV": "The film's valence edge less the substrate's.", "conduction_offset_eV": "The film's conduction edge less the substrate's.", "work_of_separation_J_per_m2": "The energy to part the interface into two relaxed slabs, with the film still strained.", "shortest_distance_across_A": "The shortest distance between an atom of the substrate and one of the film.", "interface_dipole_eV": "How far joining raises the film's levels against the substrate's, from where a common vacuum level puts them."}, "search": ["the learned potential PET-MAD, with D3's dispersion, relaxed 32 placings, and has a work of separation of 0.79 J/m² for this one", "Ba₅Ta₄O₁₅ ends, before relaxing and in one cell of its face, in Ba, O₃ at 0.5 Å, Ta at 1.4 Å, BaO₃ at 2.8 Å", "MnF₂ ends, before relaxing and in one cell of its face, in F₂, Mn₂ at 0.8 Å, F₂ at 1.7 Å, F₂ at 2.7 Å", "the potential has no spin, and was given Zn in place of Mn", "in the search, magnetic MnF₂ kept its bulk's structure throughout"], "other_endings": [], "bonding": "shortest distance across 2.64 Å (F–Ba, the film's atom first); contacts within 1.17 times their covalent radii and 0.7 Å of both atoms' shortest: F–Ba 6.9 per nm² at 2.64–2.65 Å, Mn–Ba 3.5 per nm² at 3.31 Å", "magnetism": ["bulk MnF₂ is antiferromagnetic, with 4.6 µB on Mn, which came lowest from 7 collinear starts in VASP's r²SCAN before it was relaxed, by 15 meV for each magnetic atom; longer and non-collinear orders weren't tried, and the real crystal's may differ", "in our DFT code's spheres, which differ from VASP's, its magnetic atoms nearest the interface have 4.1 µB on Mn, against 4.1 µB on Mn at the bare face; inside the slab they have 4.2 µB on Mn", "MnF₂'s cells are counted as magnetic ones, and its slab's moments needn't cancel", "with spins started as in the bulk, the joined cell has 0.0 µB, and its parts 0.0"], "moments_of_the_structures_atoms_bohr_magnetons": [0.0, 0.0, -0.0, -0.0, 0.0, 0.0, -0.0, -0.0, 0.0, -0.0, 0.0, -0.0, -0.0, -0.0, -0.0, 0.0, 0.0, -0.0, 0.0, 0.0, 0.0, -0.0, -0.0, 0.0, -0.0, 0.0, 0.0, 0.0, -0.0, -0.0, -0.0, 0.0, 0.0, 0.0, 0.0, -0.0, -0.0, -0.0, 0.0, -0.0, 0.0, 0.0, -0.0, 0.0, 0.0, 0.0, -0.0, -0.0, 0.0, 0.0, 0.0, 0.0, -0.0, 0.0, 0.0, -0.0, 0.0, -0.0, 0.0, -0.0, 0.0, -0.0, -0.0, 0.0, 0.0, -0.0, 0.0, 0.0, 0.0, -0.0, 0.0, 0.0, -0.0, 0.0, 0.0, 0.0, -0.0, 0.0, 0.0, 0.0, 0.0, 0.0, 0.0, 0.0, 0.0, -0.0, 0.0, -0.0, 0.0, 0.0, -0.0, 0.0, -0.0, -0.0, 0.0, 0.0, -0.0, 0.0, 4.2, -4.2, -0.03, 0.03, -0.04, 0.04, 4.22, -4.22, -0.03, 0.03, -0.03, 0.03, 4.22, -4.22, -0.03, 0.03, -0.03, 0.03, 4.22, -4.22, -0.03, 0.03, -0.03, 0.03, 4.22, -4.22, -0.04, 0.02, -0.03, 0.04, 4.19, -4.17, -0.05, 0.02, -0.02, 0.02, 4.07, -4.08, -0.01, -0.0, -0.0, 0.0, 4.2, -4.2, -0.03, 0.03, -0.04, 0.04, 4.22, -4.22, -0.03, 0.03, -0.03, 0.03, 4.22, -4.22, -0.03, 0.03, -0.03, 0.03, 4.22, -4.22, -0.03, 0.03, -0.03, 0.03, 4.22, -4.22, -0.03, 0.04, -0.02, 0.02, 4.17, -4.19, -0.03, 0.05, -0.02, 0.02, 4.13, -4.12, 0.0, 0.01], "structure": {"cell_A": [[5.779, 0.0, 0.0], [0.0, 10.01, 0.0], [0.0, 0.0, 56.0]], "symbols": "Ba O O O Ta Ba O O O Ta Ba O O O Ta O O O Ba Ta O O O Ba Ba O O O Ta Ba O O O Ta Ba O O O Ta O O O Ba Ta O O O Ba Ba O O O Ta Ba O O O Ta Ba O O O Ta O O O Ba Ta O O O Ba Ba O O O Ta Ba O O O Ta Ba O O O Ta O O O Ba Ta O O O Ba F F Mn Mn F F F F Mn Mn F F F F Mn Mn F F F F Mn Mn F F F F Mn Mn F F F F Mn Mn F F F F Mn Mn F F F F Mn Mn F F F F Mn Mn F F F F Mn Mn F F F F Mn Mn F F F F Mn Mn F F F F Mn Mn F F F F Mn Mn F F", "substrate_atoms": 96, "positions_from_the_learned_potential_A": [[0.0, 3.34, 7.13], [2.89, 3.37, 7.45], [1.41, 0.82, 7.44], [4.36, 0.81, 7.45], [5.78, 0.0, 8.29], [2.89, 1.67, 9.46], [5.78, 1.7, 9.77], [1.42, 4.15, 9.76], [4.37, 4.15, 9.76], [5.78, 3.34, 10.81], [0.0, 0.0, 12.03], [4.33, 2.5, 12.03], [1.44, 2.5, 12.03], [-0.0, 5.0, 12.03], [2.89, 1.67, 13.26], [2.89, 3.32, 14.29], [1.46, 0.84, 14.29], [4.32, 0.84, 14.29], [-0.0, 3.34, 14.53], [0.0, 0.0, 15.73], [-0.0, 1.64, 16.59], [1.47, 4.18, 16.59], [4.31, 4.18, 16.59], [2.89, 1.67, 17.12], [-0.0, 3.34, 18.73], [2.89, 3.36, 19.26], [1.42, 0.82, 19.26], [4.36, 0.82, 19.26], [0.0, 0.0, 20.11], [2.89, 1.67, 21.32], [5.78, 1.68, 21.56], [1.43, 4.16, 21.56], [4.35, 4.16, 21.56], [-0.0, 3.34, 22.59], [0.0, 0.0, 23.82], [4.33, 2.5, 23.82], [1.44, 2.5, 23.82], [-0.0, 5.0, 23.82], [2.89, 1.65, 25.07], [2.87, 3.3, 26.09], [1.5, 0.79, 26.08], [4.34, 0.87, 26.05], [0.02, 3.33, 26.39], [5.74, 10.01, 27.61], [0.17, 1.66, 28.34], [1.48, 4.29, 28.43], [4.29, 4.16, 28.41], [2.9, 1.81, 28.83], [2.89, 8.35, 7.13], [0.0, 8.38, 7.45], [4.3, 5.83, 7.44], [1.47, 5.81, 7.45], [2.89, 5.01, 8.29], [5.78, 6.67, 9.46], [2.89, 6.71, 9.77], [4.31, 9.16, 9.76], [1.48, 9.16, 9.76], [2.89, 8.34, 10.81], [2.89, 5.0, 12.03], [1.44, 7.51, 12.03], [4.33, 7.51, 12.03], [2.89, -0.0, 12.03], [-0.0, 6.67, 13.26], [5.78, 8.32, 14.29], [4.35, 5.85, 14.29], [1.43, 5.85, 14.29], [2.89, 8.34, 14.53], [2.89, 5.0, 15.73], [2.89, 6.65, 16.59], [4.36, 9.19, 16.59], [1.42, 9.19, 16.59], [-0.0, 6.67, 17.12], [2.89, 8.34, 18.73], [5.78, 8.37, 19.26], [4.31, 5.83, 19.26], [1.47, 5.83, 19.26], [2.89, 5.0, 20.11], [-0.0, 6.67, 21.32], [2.89, 6.69, 21.56], [4.32, 9.17, 21.56], [1.46, 9.17, 21.56], [2.89, 8.34, 22.59], [2.89, 5.0, 23.82], [1.44, 7.51, 23.82], [4.33, 7.51, 23.82], [2.89, -0.0, 23.82], [5.77, 6.68, 25.07], [5.71, 8.31, 26.1], [4.36, 5.8, 26.04], [1.43, 5.87, 26.08], [2.86, 8.37, 26.46], [2.92, 5.02, 27.53], [3.04, 6.65, 28.34], [4.2, 9.47, 28.46], [1.22, 9.01, 28.5], [0.04, 6.55, 28.84], [4.33, 9.46, 48.87], [1.44, 8.92, 48.87], [5.53, 2.93, 48.05], [2.64, 0.43, 48.05], [0.95, 1.41, 47.23], [3.84, 1.95, 47.23], [2.5, 9.46, 46.18], [5.39, 8.92, 46.18], [3.7, 2.93, 45.37], [0.81, 0.43, 45.37], [4.91, 1.41, 44.55], [2.02, 1.95, 44.55], [0.68, 9.46, 43.5], [3.56, 8.92, 43.5], [1.88, 2.93, 42.68], [4.77, 0.43, 42.68], [3.08, 1.41, 41.86], [0.19, 1.95, 41.86], [4.63, 9.46, 40.81], [1.74, 8.92, 40.81], [0.05, 2.93, 40.0], [2.94, 0.43, 40.0], [1.25, 1.41, 39.18], [4.14, 1.95, 39.18], [2.8, 9.46, 38.13], [5.69, 8.92, 38.13], [4.0, 2.93, 37.31], [1.11, 0.43, 37.31], [5.2, 1.41, 36.49], [2.31, 1.95, 36.49], [0.97, 9.46, 35.44], [3.86, 8.92, 35.44], [2.17, 2.93, 34.62], [5.06, 0.43, 34.62], [3.37, 1.41, 33.81], [0.48, 1.95, 33.81], [4.92, 9.46, 32.76], [2.03, 8.92, 32.76], [0.34, 7.94, 31.94], [3.23, 0.43, 31.94], [1.54, 1.41, 31.12], [4.43, 1.95, 31.12], [4.33, 4.45, 48.87], [1.44, 3.92, 48.87], [5.53, 7.94, 48.05], [2.64, 5.44, 48.05], [0.95, 6.42, 47.23], [3.84, 6.96, 47.23], [2.5, 4.45, 46.18], [5.39, 3.92, 46.18], [3.7, 7.94, 45.37], [0.81, 5.44, 45.37], [4.91, 6.42, 44.55], [2.02, 6.96, 44.55], [0.68, 4.45, 43.5], [3.56, 3.92, 43.5], [1.88, 7.94, 42.68], [4.77, 5.44, 42.68], [3.08, 6.42, 41.86], [0.19, 6.96, 41.86], [4.63, 4.45, 40.81], [1.74, 3.92, 40.81], [0.05, 7.94, 40.0], [2.94, 5.44, 40.0], [1.25, 6.42, 39.18], [4.14, 6.96, 39.18], [2.8, 4.45, 38.13], [5.69, 3.92, 38.13], [4.0, 7.94, 37.31], [1.11, 5.44, 37.31], [5.2, 6.42, 36.49], [2.31, 6.96, 36.49], [0.97, 4.45, 35.44], [3.86, 3.92, 35.44], [2.17, 7.94, 34.62], [5.06, 5.44, 34.62], [3.37, 6.42, 33.81], [0.48, 6.96, 33.81], [4.92, 4.45, 32.76], [2.03, 3.92, 32.76], [0.34, 2.93, 31.94], [3.23, 5.44, 31.94], [1.54, 6.42, 31.12], [4.43, 6.96, 31.12]], "relaxed_positions_A": [[0.0, 3.34, 7.13], [2.89, 3.37, 7.45], [1.41, 0.82, 7.44], [4.36, 0.81, 7.45], [5.78, 0.0, 8.29], [2.89, 1.67, 9.46], [5.78, 1.7, 9.77], [1.42, 4.15, 9.76], [4.37, 4.15, 9.76], [5.78, 3.34, 10.81], [0.0, 0.0, 12.03], [4.33, 2.5, 12.03], [1.44, 2.5, 12.03], [0.0, 5.0, 12.03], [2.89, 1.67, 13.26], [2.89, 3.32, 14.29], [1.46, 0.84, 14.29], [4.32, 0.84, 14.29], [0.0, 3.34, 14.53], [0.0, 0.0, 15.73], [0.0, 1.64, 16.59], [1.47, 4.18, 16.59], [4.31, 4.18, 16.59], [2.89, 1.67, 17.12], [0.0, 3.34, 18.73], [2.89, 3.36, 19.26], [1.42, 0.82, 19.26], [4.36, 0.82, 19.26], [0.0, 0.0, 20.11], [2.89, 1.67, 21.32], [5.78, 1.68, 21.56], [1.43, 4.16, 21.56], [4.35, 4.16, 21.56], [0.0, 3.34, 22.59], [0.0, 0.0, 23.82], [4.33, 2.5, 23.82], [1.44, 2.5, 23.82], [0.0, 5.0, 23.82], [2.89, 1.66, 25.02], [2.88, 3.3, 26.1], [1.49, 0.83, 26.07], [4.32, 0.87, 26.06], [0.01, 3.34, 26.37], [5.78, 10.02, 27.56], [0.08, 1.67, 28.36], [1.48, 4.24, 28.48], [4.28, 4.18, 28.47], [2.91, 1.7, 28.59], [2.89, 8.35, 7.13], [0.0, 8.38, 7.45], [4.3, 5.83, 7.44], [1.47, 5.81, 7.45], [2.89, 5.01, 8.29], [5.78, 6.67, 9.46], [2.89, 6.71, 9.77], [4.31, 9.16, 9.76], [1.48, 9.16, 9.76], [2.89, 8.34, 10.81], [2.89, 5.0, 12.03], [1.44, 7.51, 12.03], [4.33, 7.51, 12.03], [2.89, 0.0, 12.03], [0.0, 6.67, 13.26], [5.78, 8.32, 14.29], [4.35, 5.85, 14.29], [1.43, 5.85, 14.29], [2.89, 8.34, 14.53], [2.89, 5.0, 15.73], [2.89, 6.65, 16.59], [4.36, 9.19, 16.59], [1.42, 9.19, 16.59], [0.0, 6.67, 17.12], [2.89, 8.34, 18.73], [5.78, 8.37, 19.26], [4.31, 5.83, 19.26], [1.47, 5.83, 19.26], [2.89, 5.0, 20.11], [0.0, 6.67, 21.32], [2.89, 6.69, 21.56], [4.32, 9.17, 21.56], [1.46, 9.17, 21.56], [2.89, 8.34, 22.59], [2.89, 5.0, 23.82], [1.44, 7.51, 23.82], [4.33, 7.51, 23.82], [2.89, 0.0, 23.82], [5.78, 6.67, 25.03], [5.76, 8.3, 26.09], [4.37, 5.82, 26.07], [1.42, 5.85, 26.08], [2.89, 8.35, 26.4], [2.9, 4.99, 27.55], [2.95, 6.63, 28.36], [4.31, 9.32, 28.41], [1.35, 9.13, 28.43], [0.02, 6.65, 28.6], [4.34, 9.45, 48.31], [1.45, 8.91, 48.31], [5.54, 2.92, 47.5], [2.65, 0.42, 47.5], [0.97, 1.4, 46.68], [3.86, 1.94, 46.68], [2.52, 9.45, 45.63], [5.4, 8.91, 45.63], [3.72, 2.92, 44.81], [0.83, 0.42, 44.81], [4.92, 1.4, 43.99], [2.03, 1.94, 43.99], [0.69, 9.45, 42.94], [3.58, 8.91, 42.94], [1.89, 2.92, 42.13], [4.78, 0.42, 42.13], [3.09, 1.4, 41.31], [0.2, 1.94, 41.31], [4.64, 9.45, 40.26], [1.75, 8.91, 40.26], [0.06, 2.92, 39.44], [2.95, 0.42, 39.44], [1.26, 1.4, 38.62], [4.15, 1.94, 38.62], [2.81, 9.45, 37.57], [5.7, 8.91, 37.57], [4.01, 2.92, 36.76], [1.12, 0.42, 36.76], [5.21, 1.4, 35.94], [2.32, 1.94, 35.94], [1.03, 9.48, 34.85], [3.92, 8.89, 34.86], [2.11, 2.97, 33.98], [5.11, 0.48, 34.1], [3.27, 1.34, 33.45], [0.37, 2.07, 33.22], [4.93, 9.51, 32.23], [2.04, 8.83, 32.24], [0.25, 7.92, 31.65], [3.14, 0.4, 31.62], [1.55, 1.34, 30.83], [4.28, 1.88, 30.84], [4.34, 4.44, 48.31], [1.45, 3.9, 48.31], [5.54, 7.92, 47.5], [2.65, 5.42, 47.5], [0.97, 6.4, 46.68], [3.86, 6.94, 46.68], [2.52, 4.44, 45.63], [5.4, 3.9, 45.63], [3.72, 7.92, 44.81], [0.83, 5.42, 44.81], [4.92, 6.4, 43.99], [2.03, 6.94, 43.99], [0.69, 4.44, 42.94], [3.58, 3.9, 42.94], [1.89, 7.92, 42.13], [4.78, 5.42, 42.13], [3.09, 6.4, 41.31], [0.2, 6.94, 41.31], [4.64, 4.44, 40.26], [1.75, 3.9, 40.26], [0.06, 7.92, 39.44], [2.95, 5.42, 39.44], [1.26, 6.4, 38.62], [4.15, 6.94, 38.62], [2.81, 4.44, 37.57], [5.7, 3.9, 37.57], [4.01, 7.92, 36.76], [1.12, 5.42, 36.76], [5.21, 6.4, 35.94], [2.32, 6.94, 35.94], [0.96, 4.46, 34.85], [3.84, 3.87, 34.84], [2.22, 7.88, 34.11], [5.02, 5.35, 34.0], [3.28, 6.28, 33.26], [0.4, 6.99, 33.47], [4.9, 4.47, 31.97], [2.0, 3.87, 31.97], [0.24, 2.88, 31.13], [3.12, 5.48, 31.21], [1.38, 6.45, 30.86], [4.44, 7.0, 30.84]], "largest_force_eV_per_A": 0.069}, "run_times": ["structure search with the learned potential PET-MAD and D3 (180 atoms): 315 s on 16 vCPUs (Intel Xeon).", "r²SCAN+rVV10 potentials and edges of a bulk crystal in our DFT code, 2 runs (6 to 24 atoms): 6 s each on 16 vCPUs (AMD EPYC).", "HSE06 band edges of a bulk crystal in our DFT code (24 atoms): 8 s on 60 vCPUs (AMD EPYC).", "HSE06 band edges of a bulk crystal in our DFT code (6 atoms): 20 s on 16 vCPUs (Intel Xeon).", "r²SCAN+rVV10 relaxation of a slab in our DFT code, 3 runs (84 to 180 atoms): 157 to 2,870 s each on 16 vCPUs (AMD EPYC).", "r²SCAN+rVV10 single point of a slab in our DFT code, 3 runs (84 to 180 atoms): 44 to 955 s each on 16 vCPUs (AMD EPYC, Intel Xeon)."]}